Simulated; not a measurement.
{"property": "ideal tensile strength", "host": "W", "host_structure": "bcc", "load": "tension along [1 0 0]", "guest": "Ca on 1 of 16 W sites", "cell": "W15Ca", "series": ["The ideal strength of bcc W in tension along [1 0 0], with a guest on 1 of 16 W sites", "The ideal strength of bcc W in tension along [1 0 0], by its share of Ca on W sites"], "definition": "The crystal is stretched along [1 0 0], which is z, with its atoms and the other five stresses relaxed. The x axis is along [0 1 0]. The guests form an ordered, neutral superlattice, whether or not so much would dissolve. Its planes of guests can set the peak, so a random solution's strength may be quite different. The ideal strength is the first peak of the true stress against the engineering strain, along a path that keeps the cell's periodicity and the symmetry that the load leaves. It is an upper bound for a crystal with no defects, and real ones usually fail far below it.", "method": "r²SCAN, PBEsol and RPBE each relaxed the crystal and followed its own path, in VASP 6.6.1 (a patched build), in a cell of 16 atoms with 432 k-points and Methfessel–Paxton smearing of 0.2 eV. All values are from plane waves to 600 eV and the PAW datasets W_sv_GW and Ca_sv_GW. Stresses were corrected for the basis's Pulay stress. An optimiser of ours relaxed whatever the load's symmetry leaves free, until what was left should change the stress by about 1% or 0.02 GPa, though a point, even the peak, can be some 6% high where the crystal is about to give way. The highest point was then nudged, within that symmetry, and relaxed again more tightly. A fall of under 2% or 0.12 GPa isn't counted as a peak. The peak is the highest calculated point, so its strain can be off by half a step, and its stress can be about 2% low. The runs had no spin, and at the highest stress a start from parallel moments found no lower state. With no load, the cell was also relaxed from a shake, which found nothing over 0.015 eV lower. The pure host's path, on its own usual k-mesh, was tested near its highest stress, and further back if it was unstable there. The test took the phonons by finite displacements (Phonopy), at the 32 wavevectors of a supercell of 32 atoms with 216 k-points, and long waves in every direction from the elastic constants under that stress. It misses instabilities at other wavevectors, and any that has healed by that strain. Wavevectors are in the conventional cell's reciprocal vectors. There is no spin–orbit coupling, zero-point motion or temperature.", "known_errors": "Values of this sort haven't been checked against measurements. In a sample of cases, a finer k-mesh with less smearing moved most peaks by under 1%, but several metals' by up to 7%. Where a curve pauses, the mesh can also decide whether that pause counts as the first peak, and so change the value severalfold. Single points in a second code, our DFT code, on the same structures gave most peak stresses within 2%, and all over 1 GPa within 6%. A metal's first slope is less certain than its peak. In tests of a metal with a guest, the finer mesh moved changes from the pure host of under 20% by up to 2 percentage points, so a smaller change means little.", "peak_stress_GPa": {"r2SCAN": 27.7, "PBEsol": 26.7, "RPBE": 23.7}, "agreement": "The methods span 4 GPa, or 15% of their mean size.", "strain_at_the_peak_percent": {"r2SCAN": 15.0, "PBEsol": 13.9, "RPBE": 13.9}, "how_the_path_ends": {"r2SCAN, PBEsol and RPBE": "The stress passes through a smooth peak."}, "earlier_instability": "Whether a distortion that the path forbids sets in earlier wasn't tested. In r²SCAN, in the pure host, no tested phonon or long wave is clearly unstable at a strain of 12.5%, where the stress is 96% of its highest.", "pure_host_peak_stress_on_the_same_k_points_GPa": {"r2SCAN": 32.3, "PBEsol": 29.8, "RPBE": 27.4}, "change_from_the_pure_host_percent": {"r2SCAN": -14.4, "PBEsol": -10.6, "RPBE": -13.5}, "agreement_on_the_change": "The methods agree on the sign. They span 3.8 percentage points, or 30% of their mean size.", "unstrained_crystal": {"space_group": "Pm-3m (221)", "conventional_cell_to_which_the_indices_refer_as_a_mean_over_the_supercell": {"r2SCAN": {"a_ang": 3.186}, "PBEsol": {"a_ang": 3.171}, "RPBE": {"a_ang": 3.217}}, "volume_that_the_guest_adds_good_to_about_1_r2SCAN_ang3": 4.6, "structure_r2SCAN": {"cell_ang": [[0.0, 6.372, 0.0], [6.372, 0.0, 0.0], [0.0, 0.0, -6.372]], "atoms_ang": ["W 1.620 4.752 -4.752", "W 4.752 1.620 -4.752", "W 0.000 0.000 -3.186", "W 1.620 1.620 -1.620", "W 3.186 0.000 0.000", "W 0.000 3.186 0.000", "W 1.620 1.620 -4.752", "W 3.186 3.186 -3.186", "W 4.752 1.620 -1.620", "W 1.620 4.752 -1.620", "W 3.186 3.186 0.000", "W 4.752 4.752 -4.752", "W 0.000 3.186 -3.186", "W 3.186 0.000 -3.186", "W 4.752 4.752 -1.620", "Ca 0.000 0.000 0.000"]}}, "path_r2SCAN": {"columns": ["strain_percent", "stress_GPa", "energy_meV_per_atom", "volume_change_percent", "strain_along_x_percent", "strain_along_y_percent", "the_W–W_bond_that_stretches_most_ang"], "rows": ["0.0 | 0.0 | 0.0 | 0.0 | 0.0 | 0.0 | 3.239", "1.0 | 3.62 | 1.8 | 0.4 | -0.3 | -0.3 | 3.276", "2.5 | 8.59 | 11.0 | 1.1 | -0.7 | -0.7 | 3.332", "5.0 | 15.8 | 41.4 | 2.2 | -1.4 | -1.4 | 3.425", "7.5 | 21.4 | 87.0 | 3.2 | -2.0 | -2.0 | 3.521", "10.0 | 24.9 | 142.9 | 4.1 | -2.7 | -2.7 | 3.624", "12.5 | 27.0 | 204.7 | 4.8 | -3.5 | -3.5 | 3.729", "15.0 | 27.7 | 268.9 | 5.4 | -4.3 | -4.3 | 3.852", "17.5 | 26.8 | 331.4 | 5.8 | -5.1 | -5.1 | 3.978"]}, "path_PBEsol_strain_percent_and_stress_GPa": "0.0 0.0; 1.0 3.55; 2.5 8.42; 5.0 15.5; 7.5 21.1; 10.0 24.5; 12.5 26.4; 13.9 26.7; 15.0 26.5; 16.2 25.8; 17.5 25.2", "path_RPBE_strain_percent_and_stress_GPa": "0.0 0.0; 1.0 3.21; 2.5 7.61; 5.0 14.0; 7.5 18.9; 10.0 21.9; 12.5 23.4; 13.9 23.7; 15.0 23.6; 16.2 22.9; 17.5 22.6", "at_the_highest_stress_r2SCAN": {"space_group": "P4/mmm (123)", "stresses_xx_yy_zz_yz_xz_xy_GPa_tension_positive": [0.0, 0.0, 27.7, 0.0, 0.0, 0.0], "bonds_in_the_cell_with_their_lengths_unstrained_and_here_ang": ["4 W–W: 3.24 to 3.85", "2 W–Ca: 3.19 to 3.66", "6 W–W: 3.19 to 3.66", "4 W–W: 3.13 to 3.48", "8 W–W: 2.74 to 2.87", "16 W–W: 2.77 to 2.89", "8 W–Ca: 2.81 to 2.91", "4 more sets", "12 W–W: 3.19 to 3.05", "4 W–Ca: 3.19 to 3.05", "8 W–W: 3.24 to 3.09"], "structure": {"cell_ang": [[0.0, 6.101, 0.0], [6.101, 0.0, 0.0], [0.0, 0.0, -7.328]], "atoms_ang": ["W 1.545 4.556 -5.402", "W 4.556 1.545 -5.402", "W 0.000 0.000 -3.664", "W 1.545 1.545 -1.926", "W 3.050 0.000 0.000", "W 0.000 3.050 0.000", "W 1.545 1.545 -5.402", "W 3.050 3.050 -3.664", "W 4.556 1.545 -1.926", "W 1.545 4.556 -1.926", "W 3.050 3.050 0.000", "W 4.556 4.556 -5.402", "W 0.000 3.050 -3.664", "W 3.050 0.000 -3.664", "W 4.556 4.556 -1.926", "Ca 0.000 0.000 0.000"]}}, "run_times": ["r²SCAN relaxation of the crystal, in VASP, 2 runs (1 atoms): 32 to 237 s each on 16 vCPUs (AMD EPYC).", "r²SCAN relaxations of the crystal with its guest, in VASP (16 atoms): 1,500 s on 32 vCPUs (AMD EPYC).", "r²SCAN relaxations along the path, in VASP, 3 runs (16 atoms): 645 to 1,671 s each on 32 vCPUs (AMD EPYC).", "r²SCAN relaxations along the path, in VASP, 2 runs (1 atoms): 268 to 558 s each on 16 vCPUs (AMD EPYC, Intel Xeon).", "r²SCAN phonons and stiffness of the unstrained crystal, in VASP (32 atoms): 3,227 s on 32 vCPUs (AMD EPYC).", "r²SCAN phonons and stiffness of the strained crystal, in VASP (32 atoms): 3,021 s on 32 vCPUs (AMD EPYC).", "r²SCAN single point at the peak, and a trial of moments, in VASP (16 atoms): 1,060 s on 32 vCPUs (Intel Xeon).", "PBEsol relaxation of the crystal, in VASP (16 atoms): 340 s on 32 vCPUs (AMD EPYC).", "PBEsol relaxations along the path, in VASP, 2 runs (16 atoms): 1,306 to 1,490 s each on 32 vCPUs (AMD EPYC, Intel Xeon).", "PBEsol relaxation of the crystal, in VASP (1 atoms): 34 s on 16 vCPUs (Intel Xeon).", "PBEsol relaxations along the path, in VASP (1 atoms): 265 s on 16 vCPUs (AMD EPYC).", "RPBE relaxation of the crystal, in VASP (16 atoms): 256 s on 32 vCPUs (AMD EPYC).", "RPBE relaxations along the path, in VASP, 2 runs (16 atoms): 1,008 to 1,492 s each on 32 vCPUs (AMD EPYC).", "RPBE relaxation of the crystal, in VASP (1 atoms): 74 s on 16 vCPUs (AMD EPYC).", "RPBE relaxations along the path, in VASP (1 atoms): 141 s on 16 vCPUs (Intel Xeon)."]}